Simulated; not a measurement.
{"series": "Clusters of 4 atoms on bare AlN(10-10)", "what_changes": "the metal", "about": "These values are gathered from the members' own records, and the series may have further members that aren't given here. A pair of members is compared in the methods that have both. The methods disagree on it if two put it in opposite orders, each by more than any stated margin, and it's otherwise too close to tell if one is within that margin. Signs are counted likewise. A percentage is null where the mean size is within the margin. Agreement between methods doesn't show that they're right.", "quantities": [{"quantity": "heaped less flat, for the whole cluster (positive if flat is lower), in eV", "methods_and_checks": ["Slab DFT in our DFT code, on the lowest flat and heaped clusters that a search with learned potentials and DFT found. Each semilocal method relaxed those, and any hybrid's or VASP's values are single points. A positive binding is a gain. One that breaks or much stretches a bond of the slab counts as reacted, and is used only where no other was found, or where most clusters react. A cluster is heaped if an atom sits on top of others, or stands over 1.2 Å above one and clearly further from the slab, so an upright one counts. Any other is called flat, and can be tilted, puckered or even three-dimensional. Either may be a saddle. This method missed our own marks against measurements. In r²SCAN+rVV10, dimers' binding on metals had a median error of 47% (0.09 eV; always guessing the measured median gives 34%), too strong in 6 of 14, with the right sign in 10 of 11 changes over 0.1 eV. Lone atoms' binding, nearly all on metals, had a median error of 26% (0.53 eV; always guessing the measured median gives 15%), too strong in 21 of 26, with the right sign in 48 of 62 changes over 0.1 eV. Whether the flat cluster of six is the lower gave the observed wetting in 50 of 59 pairs, and wrongly said 'wets' in 9 and 'does not wet' in 0, while guessing that metals alone are wetted gets 50. No nitride, silica or passivated face was among these. The search can miss a form's lowest cluster, and the slab, its mesh or a sheet's cell can be too small. A search of twice the effort from another seed, on 25 random pairs whose surface mostly stays intact, ended over 0.1 eV lower for 8 of 129 structures and as much higher for 1 (by at most 1.2 eV, or 11% of that one's binding against free atoms). It found 6 forms that the first hadn't, and missed 3. With a denser mesh (and a metal one layer thicker) or a wider sheet, the binding per atom of 12 clusters of four against free atoms moved by at most 0.09 eV (2%). Heaped less flat moved by at most 0.11 eV (10% of its mean size), but for one case whose new search missed the lowest heap, by 2.0 eV."], "members": [{"member": "Ag", "r²SCAN+rVV10": 0.55, "PBEsol": 0.53, "rev-vdW-DF2": 0.39, "HSE06+D3(BJ)": 0.6}, {"member": "Au", "note": "Its own record lists doubts.", "r²SCAN+rVV10": 0.16, "PBEsol": 0.19, "rev-vdW-DF2": 0.1, "HSE06+D3(BJ)": 0.26}, {"member": "Bi", "r²SCAN+rVV10": 0.96, "PBEsol": 0.76, "rev-vdW-DF2": 0.92, "HSE06+D3(BJ)": 1.14}, {"member": "Co", "note": "In PBEsol and rev-vdW-DF2 its lone adatom is another, from a wider search. Its own record lists doubts.", "r²SCAN+rVV10": 0.46, "PBEsol": 0.17, "rev-vdW-DF2": 0.07, "HSE06+D3(BJ)": 0.51}, {"member": "Cu", "note": "Its flat form's atoms differ in height by 0.9 Å, so that form isn't a level layer.", "r²SCAN+rVV10": 0.56, "PBEsol": 0.5, "rev-vdW-DF2": 0.39, "HSE06+D3(BJ)": 0.8}, {"member": "Fe", "note": "Its flat form's atoms differ in height by 0.9 Å, so that form isn't a level layer. In PBEsol and rev-vdW-DF2 its lone adatom is another, from a wider search. Its own record lists doubts.", "r²SCAN+rVV10": 0.58, "PBEsol": 0.28, "rev-vdW-DF2": 0.13, "HSE06+D3(BJ)": 1.26}, {"member": "In", "note": "Its own record lists doubts.", "r²SCAN+rVV10": 0.77, "PBEsol": 0.71, "rev-vdW-DF2": 0.61, "HSE06+D3(BJ)": 0.76}, {"member": "Ir", "note": "Its flat form's atoms differ in height by 0.8 Å, so that form isn't a level layer. Its own record lists doubts.", "r²SCAN+rVV10": 0.63, "PBEsol": 0.46, "rev-vdW-DF2": 0.54, "HSE06+D3(BJ)": 0.67}, {"member": "Mn", "note": "Its flat form's atoms differ in height by 0.9 Å, so that form isn't a level layer.", "r²SCAN+rVV10": 0.82, "PBEsol": 0.77, "rev-vdW-DF2": 0.59, "HSE06+D3(BJ)": 1.09}, {"member": "Mo", "note": "Its flat form's atoms differ in height by 0.8 Å, so that form isn't a level layer. Its own record lists doubts.", "r²SCAN+rVV10": 0.78, "PBEsol": 0.64, "rev-vdW-DF2": 0.56, "HSE06+D3(BJ)": 0.92}, {"member": "Nb", "note": "Its flat form's atoms differ in height by 1.0 Å, so that form isn't a level layer. In PBEsol and rev-vdW-DF2 its lone adatom is another, from a wider search. Its own record lists doubts.", "r²SCAN+rVV10": 1.16, "PBEsol": 1.05, "rev-vdW-DF2": 0.88, "HSE06+D3(BJ)": 1.3}, {"member": "Ni", "note": "Its flat form's atoms differ in height by 0.8 Å, so that form isn't a level layer. In rev-vdW-DF2 its lone adatom is another, from a wider search. Its own record lists doubts.", "r²SCAN+rVV10": 0.07, "PBEsol": -0.05, "rev-vdW-DF2": -0.05, "HSE06+D3(BJ)": 0.11}, {"member": "Pd", "note": "Its own record lists doubts.", "r²SCAN+rVV10": 0.16, "PBEsol": 0.06, "rev-vdW-DF2": 0.2, "HSE06+D3(BJ)": 0.37}, {"member": "Pt", "note": "Its own record lists doubts.", "r²SCAN+rVV10": 0.23, "PBEsol": 0.41, "rev-vdW-DF2": 0.43, "HSE06+D3(BJ)": 0.24}, {"member": "Re", "note": "In PBEsol and rev-vdW-DF2 its lone adatom is another, from a wider search. Its own record lists doubts.", "r²SCAN+rVV10": 0.97, "PBEsol": 0.65, "rev-vdW-DF2": 0.71, "HSE06+D3(BJ)": 0.87}, {"member": "Rh", "note": "Its own record lists doubts.", "r²SCAN+rVV10": 0.11, "PBEsol": 0.32, "rev-vdW-DF2": 0.5, "HSE06+D3(BJ)": 0.16}, {"member": "Ru", "note": "Its own record lists doubts.", "r²SCAN+rVV10": 0.41, "PBEsol": 0.52, "rev-vdW-DF2": 0.78, "HSE06+D3(BJ)": 0.04}, {"member": "Sb", "r²SCAN+rVV10": 1.26, "PBEsol": 1.31, "rev-vdW-DF2": 1.34, "HSE06+D3(BJ)": 1.72}, {"member": "Sn", "note": "Its own record lists doubts.", "r²SCAN+rVV10": 1.0, "PBEsol": 0.9, "rev-vdW-DF2": 0.99, "HSE06+D3(BJ)": 1.08}, {"member": "Ta", "note": "Its flat form's atoms differ in height by 1.1 Å, so that form isn't a level layer. Its own record lists doubts.", "r²SCAN+rVV10": 1.09, "PBEsol": 0.92, "rev-vdW-DF2": 0.74, "HSE06+D3(BJ)": 1.28}, {"member": "Ti", "note": "Its flat form's atoms differ in height by 1.0 Å, so that form isn't a level layer. Its own record lists doubts.", "r²SCAN+rVV10": 1.81, "PBEsol": 1.96, "rev-vdW-DF2": 1.89, "HSE06+D3(BJ)": 2.0}, {"member": "W", "note": "Its own record lists doubts.", "r²SCAN+rVV10": 0.67, "PBEsol": 0.29, "rev-vdW-DF2": 0.34, "HSE06+D3(BJ)": 0.62}, {"member": "Zn", "r²SCAN+rVV10": 0.45, "PBEsol": 0.32, "HSE06+D3(BJ)": 0.38}], "agreement": {"margin": 0.05, "all methods": {"on_each_member's_sign": {"agree": 21, "disagree": 0, "too_close_to_tell": 2}, "on_each_pair's_order": {"agree": 168, "disagree": 54, "too_close_to_tell": 31}}, "PBEsol against r²SCAN+rVV10": {"on_each_member's_sign": {"agree": 22, "disagree": 0, "too_close_to_tell": 1}, "on_each_pair's_order": {"agree": 207, "disagree": 13, "too_close_to_tell": 33}, "mean_difference": -0.0865, "mean_absolute_difference_as_percent_of_the_mean_size": 22.0, "mean_absolute_difference_in_changes_between_members_as_percent_of_their_mean_size": 37.9}, "HSE06+D3(BJ) against r²SCAN+rVV10": {"on_each_member's_sign": {"agree": 22, "disagree": 0, "too_close_to_tell": 1}, "on_each_pair's_order": {"agree": 209, "disagree": 16, "too_close_to_tell": 28}, "mean_difference": 0.11, "mean_absolute_difference_as_percent_of_the_mean_size": 23.8, "mean_absolute_difference_in_changes_between_members_as_percent_of_their_mean_size": 44.2}, "rev-vdW-DF2 against r²SCAN+rVV10": {"on_each_member's_sign": {"agree": 21, "disagree": 0, "too_close_to_tell": 1}, "on_each_pair's_order": {"agree": 180, "disagree": 23, "too_close_to_tell": 28}, "mean_difference": -0.0982, "mean_absolute_difference_as_percent_of_the_mean_size": 29.5, "mean_absolute_difference_in_changes_between_members_as_percent_of_their_mean_size": 52.5}}}, {"quantity": "binding per atom, against lone adatoms, in eV", "methods_and_checks": ["Slab DFT in our DFT code, on the lowest flat and heaped clusters that a search with learned potentials and DFT found. Each semilocal method relaxed those, and any hybrid's or VASP's values are single points. A positive binding is a gain. One that breaks or much stretches a bond of the slab counts as reacted, and is used only where no other was found, or where most clusters react. A cluster is heaped if an atom sits on top of others, or stands over 1.2 Å above one and clearly further from the slab, so an upright one counts. Any other is called flat, and can be tilted, puckered or even three-dimensional. Either may be a saddle. This method missed our own marks against measurements. In r²SCAN+rVV10, dimers' binding on metals had a median error of 47% (0.09 eV; always guessing the measured median gives 34%), too strong in 6 of 14, with the right sign in 10 of 11 changes over 0.1 eV. Lone atoms' binding, nearly all on metals, had a median error of 26% (0.53 eV; always guessing the measured median gives 15%), too strong in 21 of 26, with the right sign in 48 of 62 changes over 0.1 eV. Whether the flat cluster of six is the lower gave the observed wetting in 50 of 59 pairs, and wrongly said 'wets' in 9 and 'does not wet' in 0, while guessing that metals alone are wetted gets 50. No nitride, silica or passivated face was among these. The search can miss a form's lowest cluster, and the slab, its mesh or a sheet's cell can be too small. A search of twice the effort from another seed, on 25 random pairs whose surface mostly stays intact, ended over 0.1 eV lower for 8 of 129 structures and as much higher for 1 (by at most 1.2 eV, or 11% of that one's binding against free atoms). It found 6 forms that the first hadn't, and missed 3. With a denser mesh (and a metal one layer thicker) or a wider sheet, the binding per atom of 12 clusters of four against free atoms moved by at most 0.09 eV (2%). Heaped less flat moved by at most 0.11 eV (10% of its mean size), but for one case whose new search missed the lowest heap, by 2.0 eV."], "members": [{"member": "Ag", "r²SCAN+rVV10": 0.69, "PBEsol": 0.78, "rev-vdW-DF2": 0.69, "HSE06+D3(BJ)": 0.68}, {"member": "Au", "note": "Its own record lists doubts.", "r²SCAN+rVV10": 0.72, "PBEsol": 0.85, "rev-vdW-DF2": 0.73, "HSE06+D3(BJ)": 0.76}, {"member": "Bi", "r²SCAN+rVV10": 0.83, "PBEsol": 0.95, "rev-vdW-DF2": 0.89, "HSE06+D3(BJ)": 0.9}, {"member": "Co", "note": "In PBEsol and rev-vdW-DF2 its lone adatom is another, from a wider search. Its own record lists doubts.", "r²SCAN+rVV10": 0.7, "PBEsol": 0.77, "rev-vdW-DF2": 0.77, "HSE06+D3(BJ)": 0.34}, {"member": "Cu", "note": "Its flat form's atoms differ in height by 0.9 Å, so that form isn't a level layer.", "r²SCAN+rVV10": 0.62, "PBEsol": 0.72, "rev-vdW-DF2": 0.63, "HSE06+D3(BJ)": 0.59}, {"member": "Fe", "note": "Its flat form's atoms differ in height by 0.9 Å, so that form isn't a level layer. In PBEsol and rev-vdW-DF2 its lone adatom is another, from a wider search. Its own record lists doubts.", "r²SCAN+rVV10": 0.69, "PBEsol": 1.06, "rev-vdW-DF2": 0.98, "HSE06+D3(BJ)": 0.28}, {"member": "In", "note": "Its own record lists doubts.", "r²SCAN+rVV10": 0.37, "PBEsol": 0.51, "rev-vdW-DF2": 0.37, "HSE06+D3(BJ)": 0.38}, {"member": "Ir", "note": "Its flat form's atoms differ in height by 0.8 Å, so that form isn't a level layer. Its own record lists doubts.", "r²SCAN+rVV10": 1.54, "PBEsol": 1.55, "rev-vdW-DF2": 1.54, "HSE06+D3(BJ)": 1.35}, {"member": "Mg", "note": "Its flat form's atoms differ in height by 1.1 Å, so that form isn't a level layer. Its own record lists doubts.", "r²SCAN+rVV10": 0.22, "PBEsol": 0.2, "rev-vdW-DF2": 0.08, "HSE06+D3(BJ)": 0.19}, {"member": "Mn", "note": "Its flat form's atoms differ in height by 0.9 Å, so that form isn't a level layer.", "r²SCAN+rVV10": 0.34, "PBEsol": 0.6, "rev-vdW-DF2": 0.44, "HSE06+D3(BJ)": 0.25}, {"member": "Mo", "note": "Its flat form's atoms differ in height by 0.8 Å, so that form isn't a level layer. Its own record lists doubts.", "r²SCAN+rVV10": 1.55, "PBEsol": 1.87, "rev-vdW-DF2": 1.8, "HSE06+D3(BJ)": 1.46}, {"member": "Nb", "note": "Its flat form's atoms differ in height by 1.0 Å, so that form isn't a level layer. In PBEsol and rev-vdW-DF2 its lone adatom is another, from a wider search. Its own record lists doubts.", "r²SCAN+rVV10": 1.32, "PBEsol": 1.51, "rev-vdW-DF2": 1.44, "HSE06+D3(BJ)": 1.3}, {"member": "Ni", "note": "Its flat form's atoms differ in height by 0.8 Å, so that form isn't a level layer. In rev-vdW-DF2 its lone adatom is another, from a wider search. Its own record lists doubts.", "r²SCAN+rVV10": 0.74, "PBEsol": 0.84, "rev-vdW-DF2": 0.7, "HSE06+D3(BJ)": 0.53}, {"member": "Pd", "note": "Its own record lists doubts.", "r²SCAN+rVV10": 0.41, "PBEsol": 0.4, "rev-vdW-DF2": 0.33, "HSE06+D3(BJ)": 0.27}, {"member": "Pt", "note": "Its own record lists doubts.", "r²SCAN+rVV10": 0.69, "PBEsol": 0.78, "rev-vdW-DF2": 0.65, "HSE06+D3(BJ)": 0.55}, {"member": "Re", "note": "In PBEsol and rev-vdW-DF2 its lone adatom is another, from a wider search. Its own record lists doubts.", "r²SCAN+rVV10": 2.32, "PBEsol": 2.43, "rev-vdW-DF2": 2.42, "HSE06+D3(BJ)": 2.03}, {"member": "Rh", "note": "Its own record lists doubts.", "r²SCAN+rVV10": 0.71, "PBEsol": 0.79, "rev-vdW-DF2": 0.81, "HSE06+D3(BJ)": 0.49}, {"member": "Ru", "note": "Its own record lists doubts.", "r²SCAN+rVV10": 1.34, "PBEsol": 1.32, "rev-vdW-DF2": 1.32, "HSE06+D3(BJ)": 0.9}, {"member": "Sb", "r²SCAN+rVV10": 0.88, "PBEsol": 1.02, "rev-vdW-DF2": 0.93, "HSE06+D3(BJ)": 0.97}, {"member": "Sn", "note": "Its own record lists doubts.", "r²SCAN+rVV10": 0.62, "PBEsol": 0.57, "rev-vdW-DF2": 0.55, "HSE06+D3(BJ)": 0.66}, {"member": "Ta", "note": "Its flat form's atoms differ in height by 1.1 Å, so that form isn't a level layer. Its own record lists doubts.", "r²SCAN+rVV10": 1.52, "HSE06+D3(BJ)": 1.52}, {"member": "Ti", "note": "Its flat form's atoms differ in height by 1.0 Å, so that form isn't a level layer. Its own record lists doubts.", "r²SCAN+rVV10": 0.4, "PBEsol": 0.56, "rev-vdW-DF2": 0.51, "HSE06+D3(BJ)": 0.34}, {"member": "W", "note": "Its own record lists doubts.", "r²SCAN+rVV10": 2.04, "PBEsol": 2.17, "rev-vdW-DF2": 2.16, "HSE06+D3(BJ)": 1.91}, {"member": "Zn", "r²SCAN+rVV10": 0.09, "PBEsol": 0.11, "HSE06+D3(BJ)": 0.03}], "agreement": {"margin": 0.04, "all methods": {"on_each_member's_sign": {"agree": 23, "disagree": 0, "too_close_to_tell": 1}, "on_each_pair's_order": {"agree": 219, "disagree": 31, "too_close_to_tell": 26}}, "HSE06+D3(BJ) against r²SCAN+rVV10": {"on_each_member's_sign": {"agree": 23, "disagree": 0, "too_close_to_tell": 1}, "on_each_pair's_order": {"agree": 227, "disagree": 13, "too_close_to_tell": 36}, "mean_difference": -0.111, "mean_absolute_difference_as_percent_of_the_mean_size": 14.8, "mean_absolute_difference_in_changes_between_members_as_percent_of_their_mean_size": 26.7}, "PBEsol against r²SCAN+rVV10": {"on_each_member's_sign": {"agree": 23, "disagree": 0}, "on_each_pair's_order": {"agree": 220, "disagree": 3, "too_close_to_tell": 30}, "mean_difference": 0.11, "mean_absolute_difference_as_percent_of_the_mean_size": 13.8, "mean_absolute_difference_in_changes_between_members_as_percent_of_their_mean_size": 18.9}, "rev-vdW-DF2 against r²SCAN+rVV10": {"on_each_member's_sign": {"agree": 22, "disagree": 0}, "on_each_pair's_order": {"agree": 198, "disagree": 4, "too_close_to_tell": 29}, "mean_difference": 0.0455, "mean_absolute_difference_as_percent_of_the_mean_size": 9.0, "mean_absolute_difference_in_changes_between_members_as_percent_of_their_mean_size": 19.2}}}, {"quantity": "energy per atom over the bulk metal, in eV", "methods_and_checks": ["Slab DFT in our DFT code, on the lowest flat and heaped clusters that a search with learned potentials and DFT found. Each semilocal method relaxed those, and any hybrid's or VASP's values are single points. A positive binding is a gain. One that breaks or much stretches a bond of the slab counts as reacted, and is used only where no other was found, or where most clusters react. A cluster is heaped if an atom sits on top of others, or stands over 1.2 Å above one and clearly further from the slab, so an upright one counts. Any other is called flat, and can be tilted, puckered or even three-dimensional. Either may be a saddle. This method missed our own marks against measurements. In r²SCAN+rVV10, dimers' binding on metals had a median error of 47% (0.09 eV; always guessing the measured median gives 34%), too strong in 6 of 14, with the right sign in 10 of 11 changes over 0.1 eV. Lone atoms' binding, nearly all on metals, had a median error of 26% (0.53 eV; always guessing the measured median gives 15%), too strong in 21 of 26, with the right sign in 48 of 62 changes over 0.1 eV. Whether the flat cluster of six is the lower gave the observed wetting in 50 of 59 pairs, and wrongly said 'wets' in 9 and 'does not wet' in 0, while guessing that metals alone are wetted gets 50. No nitride, silica or passivated face was among these. The search can miss a form's lowest cluster, and the slab, its mesh or a sheet's cell can be too small. A search of twice the effort from another seed, on 25 random pairs whose surface mostly stays intact, ended over 0.1 eV lower for 8 of 129 structures and as much higher for 1 (by at most 1.2 eV, or 11% of that one's binding against free atoms). It found 6 forms that the first hadn't, and missed 3. With a denser mesh (and a metal one layer thicker) or a wider sheet, the binding per atom of 12 clusters of four against free atoms moved by at most 0.09 eV (2%). Heaped less flat moved by at most 0.11 eV (10% of its mean size), but for one case whose new search missed the lowest heap, by 2.0 eV."], "members": [{"member": "Ag", "r²SCAN+rVV10": 0.8, "PBEsol": 0.73, "rev-vdW-DF2": 0.63}, {"member": "Au", "note": "Its own record lists doubts.", "r²SCAN+rVV10": 0.66, "PBEsol": 0.59, "rev-vdW-DF2": 0.49}, {"member": "Co", "note": "In PBEsol and rev-vdW-DF2 its lone adatom is another, from a wider search. Its own record lists doubts.", "r²SCAN+rVV10": 1.47, "PBEsol": 1.74, "rev-vdW-DF2": 1.59}, {"member": "Cu", "note": "Its flat form's atoms differ in height by 0.9 Å, so that form isn't a level layer.", "r²SCAN+rVV10": 1.02, "PBEsol": 0.96, "rev-vdW-DF2": 0.83}, {"member": "Fe", "note": "Its flat form's atoms differ in height by 0.9 Å, so that form isn't a level layer. In PBEsol and rev-vdW-DF2 its lone adatom is another, from a wider search. Its own record lists doubts.", "r²SCAN+rVV10": 1.47, "PBEsol": 1.64, "rev-vdW-DF2": 1.51}, {"member": "Ir", "note": "Its flat form's atoms differ in height by 0.8 Å, so that form isn't a level layer. Its own record lists doubts.", "r²SCAN+rVV10": 2.2, "PBEsol": 2.31, "rev-vdW-DF2": 2.12}, {"member": "Mg", "note": "Its flat form's atoms differ in height by 1.1 Å, so that form isn't a level layer. Its own record lists doubts.", "r²SCAN+rVV10": 0.06, "PBEsol": 0.08, "rev-vdW-DF2": -0.03}, {"member": "Mo", "note": "Its flat form's atoms differ in height by 0.8 Å, so that form isn't a level layer. Its own record lists doubts.", "r²SCAN+rVV10": 2.25, "PBEsol": 2.31, "rev-vdW-DF2": 2.2}, {"member": "Nb", "note": "Its flat form's atoms differ in height by 1.0 Å, so that form isn't a level layer. In PBEsol and rev-vdW-DF2 its lone adatom is another, from a wider search. Its own record lists doubts.", "r²SCAN+rVV10": 1.71, "PBEsol": 1.81, "rev-vdW-DF2": 1.73}, {"member": "Ni", "note": "Its flat form's atoms differ in height by 0.8 Å, so that form isn't a level layer. In rev-vdW-DF2 its lone adatom is another, from a wider search. Its own record lists doubts.", "r²SCAN+rVV10": 1.27, "PBEsol": 1.28, "rev-vdW-DF2": 1.17}, {"member": "Pd", "note": "Its own record lists doubts.", "r²SCAN+rVV10": 0.98, "PBEsol": 0.98, "rev-vdW-DF2": 0.86}, {"member": "Pt", "note": "Its own record lists doubts.", "r²SCAN+rVV10": 1.19, "PBEsol": 1.17, "rev-vdW-DF2": 1.04}, {"member": "Re", "note": "In PBEsol and rev-vdW-DF2 its lone adatom is another, from a wider search. Its own record lists doubts.", "r²SCAN+rVV10": 2.91, "PBEsol": 2.96, "rev-vdW-DF2": 2.77}, {"member": "Rh", "note": "Its own record lists doubts.", "r²SCAN+rVV10": 1.71, "PBEsol": 1.8, "rev-vdW-DF2": 1.62}, {"member": "Ru", "note": "Its own record lists doubts.", "r²SCAN+rVV10": 2.3, "PBEsol": 2.45, "rev-vdW-DF2": 2.27}, {"member": "Ta", "note": "Its flat form's atoms differ in height by 1.1 Å, so that form isn't a level layer. Its own record lists doubts.", "r²SCAN+rVV10": 2.14, "PBEsol": 2.17, "rev-vdW-DF2": 2.06}, {"member": "Ti", "note": "Its flat form's atoms differ in height by 1.0 Å, so that form isn't a level layer. Its own record lists doubts.", "r²SCAN+rVV10": 0.83, "PBEsol": 0.9, "rev-vdW-DF2": 0.83}, {"member": "W", "note": "Its own record lists doubts.", "r²SCAN+rVV10": 3.03, "PBEsol": 3.01, "rev-vdW-DF2": 2.83}, {"member": "Zn", "r²SCAN+rVV10": 0.52, "PBEsol": 0.51}], "agreement": {"margin": 0.04, "all methods": {"on_each_member's_sign": {"agree": 18, "disagree": 0, "too_close_to_tell": 1}, "on_each_pair's_order": {"agree": 163, "disagree": 0, "too_close_to_tell": 8}}, "PBEsol against r²SCAN+rVV10": {"on_each_member's_sign": {"agree": 19, "disagree": 0}, "on_each_pair's_order": {"agree": 166, "disagree": 0, "too_close_to_tell": 5}, "mean_difference": 0.0463, "mean_absolute_difference_as_percent_of_the_mean_size": 4.8, "mean_absolute_difference_in_changes_between_members_as_percent_of_their_mean_size": 10.6}, "rev-vdW-DF2 against r²SCAN+rVV10": {"on_each_member's_sign": {"agree": 17, "disagree": 0, "too_close_to_tell": 1}, "on_each_pair's_order": {"agree": 146, "disagree": 0, "too_close_to_tell": 7}, "mean_difference": -0.0822, "mean_absolute_difference_as_percent_of_the_mean_size": 6.6, "mean_absolute_difference_in_changes_between_members_as_percent_of_their_mean_size": 10.7}}}]}